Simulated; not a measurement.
{"formula": "Eu3TaO6", "space_group": "R-3", "property": "magnetic ground state among collinear orders", "method": {"name": "r²SCAN", "program": "dft", "known_error": "On compounds whose moments are Eu's in our tests, it told rightly whether a magnet has a net moment or is an antiferromagnet in 40 of 65, gave a net moment to 25 of the 51 antiferromagnets, and gave moments to all 6 that have no magnetic order. Its competing phases and elements may have used any of our builds. Put on one zero, their energies agreed within 0.13 meV per atom in nine of ten, but about one magnetic run in fifty ended in another state."}, "notes": ["The moments are spins alone, and a site's is that within a sphere whose radius is about 0.4 of its atom's shortest bond.", "A label such as O1 counts that element's sites, in the structure's order.", "The values with spin–orbit coupling rest on a further run, with no atom moved and the spins started along c. All the others leave it out.", "The polarisation is averaged over about 0.1 eV.", "r²SCAN can make the volume of a compound of divalent Eu 5% too small.", "r²SCAN can choose the wrong magnetic order in a metal."], "caution": "Some of these results are doubtful; see the notes after them.", "values": {"magnetic_order": "ferromagnetic", "kind_of_order_is_decided_in_this_method": true, "net_moment_μB_per_formula_unit": 20.0, "magnetisation_T": 1.5, "site_moments_μB": {"Eu": 6.43, "O1": -0.04, "O2": -0.04}, "spin_polarisation_at_fermi_level_percent": 100, "whole_band_gap_of_the_insulating_spin_eV": 4.82, "with_spin_orbit": {"sizes_of_spin_moments_μB": {"Eu": 6.4}, "net_spin_moment_μB_per_formula_unit": 19.92}, "without_it_on_the_same_k_points": {"sizes_of_spin_moments_μB": {"Eu": 6.43}, "net_spin_moment_μB_per_formula_unit": 20.0}, "list_of_orders": [{"order": "parallel spins", "energy_meV_per_magnetic_atom": 0}, {"order": "spins opposed in none of the Eu–Eu pairs at 3.58 Å and 4/9 at 3.60 Å", "energy_meV_per_magnetic_atom": 5.4}, {"order": "spins opposed in 1/3 of the Eu–Eu pairs at 3.58 Å and 2/9 at 3.60 Å", "energy_meV_per_magnetic_atom": 5.8}, {"order": "spins opposed in all of the Eu–Eu pairs at 3.58 Å and none at 3.60 Å", "energy_meV_per_magnetic_atom": 6.7}]}, "structure": {"cell": {"a": 9.738, "c": 11.329}, "sites": [["Eu", "18f", 0.0401, 0.2686, 0.2066], ["Ta", "3a", 0, 0, 0], ["Ta", "3b", 0, 0, 0.5], ["O", "18f", 0.0261, 0.1765, 0.8944], ["O", "18f", 0.0281, 0.1874, 0.4053]], "relaxed_in": "r²SCAN", "starting_structure": "a guess, made by putting other elements into another crystal's structure, and relaxing or resizing it with learned potentials"}, "ground_state": {"method": "r²SCAN", "program": "dft", "energy_above_hull_meV_per_atom": 0}, "notes_on_the_results": {"notes": ["By their coarse meshes of k-points, the list's energies can be several meV off.", "This is the lowest state found from ten collinear starts. The list's distances and energies, per Eu, are from rougher runs with fewer k-points, on the structure relaxed from parallel spins. With the full k-points, and relaxed only where that promised a gain, the best other state lies 5.4 meV per Eu higher. The list leaves out further states, from +6.7 up.", "It is a half-metal, with its gap in the minority spin. r²SCAN puts europium's filled 4f states too high, which often closes a gap, and then makes its magnetic order and spin polarisation unreliable. In that functional the crystal's electrons nearly fill whole bands, so the real one may well be a semiconductor."]}}